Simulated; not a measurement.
{"property": "local vibrational modes of a defect", "host": "silicon", "formula": "Si", "defect": "Sn on a site of Si paired with an interstitial H", "symbol": "Sn_Si–H_i", "charge": "+1", "space_group_of_the_host": "Fd-3m", "series": ["Local modes of an interstitial H paired with another defect, in silicon", "Local modes of Sn_Si–H_i in silicon, by charge", "Local modes of Sn_Si–H_i(+1) across hosts"], "method": "Every value is calculated by DFT, and not measured, in the plane-wave PAW program VASP 6.6.1, and is in the meta-GGA r²SCAN unless it's under another method's name. The cell has 216 sites, on the lattice of r²SCAN in our DFT code, with one mean-value k-point, a cutoff of 500 eV and the PAW files H_GW, Si and Sn_d. Its charge has a uniform background, and its forces no correction for that. Each run began with a rough one in PBEsol, from neutral atoms, whose mismatch in charge can set off a BRMIX warning there. The form and spin that it starts from were the lowest at this charge in HSE06, in a search of many sites, shapes and spins in our DFT code, on an earlier build, in which this charge is stable for some Fermi levels. That leaves out states whose carrier spreads into the host's bands. Such a search misses a lower form in about 4% of cases. r²SCAN relaxed that start, and moved the light atom (H#1) by ±0.02 Å along three axes. The other force constants began as the perfect supercell's in r²SCAN, with guessed springs for new bonds. Those that a local mode needs were then calculated, by further moves along it, until at least 95% of it lay along calculated moves. That analysis is by our own code. To compare methods, r²SCAN, the screened hybrid HSE06 and the GGAs PBEsol and RPBE were each set to relax the defect in a cell of 64 sites with one k-point, and to move it there along the highest of those modes, up to three (only the highest of a degenerate set), allowing for a small change in their shape. All keep that one lattice. Each method's own would change its values. A stretch's anharmonic levels solve Schrödinger's equation on r²SCAN's curve along that mode alone. That leaves out its coupling to bends, rotation and the neighbours' own motion, which matters most for H between two atoms or in a strong hydrogen bond. There is no dispersion term, spin–orbit coupling, temperature or zero-point expansion of the lattice.", "lab_check": "For modes of H, r²SCAN passed a check against 43 measured lines, mostly stretches, in Si, Ge, III–V and II–VI compounds and oxides. Taking the anharmonic fundamental where one is given, it was 3.3% off on average and 12% at worst, and its changes between defects in one host were 15% off, with the right sign in all 61 that were over 3%. Ten of those stretches have only a harmonic value, which was 5% too high on average. With the same anharmonic shifts, HSE06 was about 4% off (mostly too high), PBEsol 6% (mostly too low) and RPBE 3%. Over both H and heavier atoms, 45 isotope shifts were 4.6% off. Most of the measured lines were read in abstracts, reviews and tables, and no mode in a gap of the host's bands was among them.", "known_error": "In four defects in silicon, a 2×2×2 k-mesh changed the local modes in this cell by at most 1.3%. But it changed the two of H beside Pt by 6% and 25%, and H beside Ag didn't converge on it, so a defect with a deep level and a soft bond can be much further off. Harder PAW files at 950 eV changed 115 defects' modes by 0.5% on average and 7% at most. Moving every atom changed three defects' by at most 0.2%. A mode near a band's edge can count as local in one cell and not in another, and one can be missed if it's weakly localised, above all in a gap, or if it lies mostly on a displaced neighbour. Under 1,000 cm⁻¹ HSE06's values, which come from its forces, are now and then rough. ", "definitions": "A local mode here lies outside the perfect crystal's phonon bands (over 1% above their top, or in a gap and 2.5% clear of them), and has at least 30% of its kinetic energy on the light atoms and their neighbours. The defect's other atoms may have modes of their own, which are given apart, and only where they were calculated and lie over 2% above the bands. The point group is that of the atoms within about 3 Å of the defect, to 0.05 Å. Modes that it makes degenerate are given as one, at their mean, since the cell's shape and its k-points can split them, and can lower the point group too. Wavenumbers are harmonic unless they're called anharmonic, and are for each element's commonest isotope. Whether a mode shows in infrared absorption or Raman scattering isn't calculated. A light atom's force constants and own wavenumbers are with every other atom held, along its three principal axes, and aren't lines of a spectrum. Its quartiles are those of the wavenumbers among which its kinetic energy along that axis is shared once all atoms move. Inside the host's bands these are rough, since they rest mostly on the perfect crystal's force constants, and are no sharp lines. A small v is a vacancy.", "structure_in_r²SCAN": {"shape": "One Sn lies 0.48 Å from a 4-fold site of Si, with 1 H at 1.85 Å and 3 Si at 2.50 to 2.52 Å. One H lies between the sites, with 1 Si at 1.53 Å and 1 Sn at 1.85 Å. Those two atoms are 1.85 Å apart.", "point_group": "Cs", "atoms_Å": {"H#1": "0.000 0.000 0.000", "Si#2": "0.684 -1.174 -0.692", "Sn#3": "-1.219 0.667 1.213"}, "largest_force_left_eV/Å": 0.006}, "electrons_in_r²SCAN": {"net_spin_μB": 0, "least_gap_within_one_spin_at_the_k_point_eV": 1.01, "energies_of_other_net_spins_above_it_unrelaxed_with_64_sites_and_one_k_point_eV": {"2 μB": 1.21}}, "top_of_the_host's_phonon_bands_in_r²SCAN": "519 cm⁻¹, from the force constants of a perfect cell of 216 sites.", "local_modes": [{"r²SCAN_wavenumber_cm⁻¹": 2157, "degeneracy": 1, "lies": "315% above the host's phonon bands", "motion": "It mainly stretches Si#2–H#1.", "shares_of_its_kinetic_energy": {"H#1": 0.98}, "moves_for_a_longest_of_1": {"H#1": "-0.53 0.65 0.54"}, "changes_of_bonds_with_those_moves": {"H#1–Si#2": 1.01, "H#1–Sn#3": -0.94}, "direction_of_H#1's_move": "6° from a ⟨111⟩ direction", "isotopes_in_r²SCAN": [{"change": "D in place of H at H#1", "wavenumber_cm⁻¹": 1537, "shift_cm⁻¹": -619.8, "ratio_of_H's_to_D's": 1.403}], "anharmonic_in_r²SCAN": {"fundamental_cm⁻¹": "not given, as the stretch pulls on the neighbours too hard for one coordinate to describe it, which makes its harmonic value rough too", "change_in_Si#2–H#1_in_Å_and_energy_in_eV": ["-0.317 1.272", "-0.159 0.257", "0.000 0.000", "0.159 0.197", "0.317 0.782", "0.476 1.867"]}, "by_method_with_64_sites_and_one_k_point_cm⁻¹": {"r²SCAN": 2096, "HSE06": 2101, "PBEsol": 1904, "RPBE": 2003}, "methods'_range_as_%_of_their_mean": 9.7}, {"r²SCAN_wavenumber_cm⁻¹": 653, "degeneracy": 1, "lies": "26% above the host's phonon bands", "motion": "H#1 moves across its bonds to Si#2 and Sn#3: a bend, or wag.", "shares_of_its_kinetic_energy": {"H#1": 0.83, "Si#2": 0.12, "Sn#3": 0.02}, "moves_for_a_longest_of_1": {"H#1": "0.50 0.73 -0.47", "Si#2": "0.03 -0.06 -0.03"}, "changes_of_bonds_with_those_moves": {"H#1–Si#2": 0.2, "H#1–Sn#3": 0.39}, "direction_of_H#1's_move": "12° from a ⟨111⟩ direction", "isotopes_in_r²SCAN": [{"change": "D in place of H at H#1", "no_value": "It then mixes with other modes, or no longer counts as local."}, {"change": "³⁰Si in place of ²⁸Si at Si#2", "wavenumber_cm⁻¹": 650, "shift_cm⁻¹": -2.5}], "note": "In a cell of 64 sites with one k-point it changed its shape, or by over 6%, so its value is less sure, and the methods aren't compared on it."}], "light_atoms_in_r²SCAN": [{"atom": "H#1", "neighbours_Å": {"Si#2": 1.525, "Sn#3": 1.845}, "angle_between_them_°": 151, "principal_axes": [{"axis": "-0.53 0.65 0.54", "force_constant_eV/Å²": 17.0, "own_wavenumber_cm⁻¹": 2141, "quartiles_cm⁻¹": [2160, 2160, 2160]}, {"axis": "-0.48 -0.76 0.45", "force_constant_eV/Å²": 1.35, "own_wavenumber_cm⁻¹": 603, "quartiles_cm⁻¹": [650, 650, 650]}, {"axis": "0.70 -0.02 0.72", "force_constant_eV/Å²": 0.26, "own_wavenumber_cm⁻¹": 267, "quartiles_cm⁻¹": [150, 260, 310]}], "harmonic_zero_point_energy_saved_by_D_meV": 53}], "bonds_by_method_with_64_sites_and_one_k_point_Å": {"H#1–Si#2": {"r²SCAN": 1.524, "HSE06": 1.527, "PBEsol": 1.555, "RPBE": 1.535}}, "host_crystal": {"primitive_cell_Å": ["0.0000 2.7221 -2.7221", "-2.7221 -2.7221 0.0000", "0.0000 2.7221 2.7221"], "supercell_matrices": {"216 sites": [[-3, -6, -3], [-3, 0, 3], [-3, 0, -3]], "64 sites": [[-2, -4, -2], [-2, 0, 2], [-2, 0, -2]]}}, "run_times": ["r²SCAN relaxation, force constants and local modes, in VASP, in the main cell (217 atoms): 3,850 s on 32 vCPUs (AMD EPYC).", "r²SCAN relaxation and displacements, in VASP, in the small cell (65 atoms): 265 s on 16 vCPUs (AMD EPYC).", "HSE06 relaxation and displacements, in VASP, in the small cell (65 atoms): 452 s on 16 vCPUs (AMD EPYC).", "PBEsol relaxation and displacements, in VASP, in the small cell (65 atoms): 183 s on 16 vCPUs (AMD EPYC).", "RPBE relaxation and displacements, in VASP, in the small cell (65 atoms): 175 s on 16 vCPUs (Intel Xeon).", "r²SCAN single point at another spin, in VASP, in the small cell (65 atoms): 69 s on 16 vCPUs (AMD EPYC)."]}